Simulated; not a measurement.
{"material": "Cmcm SrSn(010) on F-43m GaSb(111)A", "family": "metals on semiconductors and insulators", "design": {"substrate": "GaSb", "film": "SrSn", "fit": 1}, "method": "One abrupt interface between two stoichiometric slabs in vacuum, at 0 K, with the film strained to the substrate. Each crystal was relaxed beforehand in r²SCAN+rVV10 in VASP. The learned potential PET-MAD ranked its faces and endings, and with D3 chose the arrangement, and but for a ferromagnet set the film's thinning and inner displacements and each slab's far face, which DFT holds as they are. r²SCAN+rVV10 in our DFT code (PAW, 480 eV, dipole correction) relaxed up to 6 Å on each side of the interface, and the same atoms of each slab alone, for up to three pairs of endings. The values are those of the pair with the highest work of separation less what its two cuts cost in the potential. Band edges are those of the unstrained bulk crystals in HSE06, plus any spin–orbit shift from r²SCAN in VASP, lined up by the atoms' potentials in each slab's middle, and followed to the interface along any field there.", "check_against_measurements": {"summary": "The barriers were compared with published measurements on 249 pairs, whatever face was measured and with a pair's two barriers related by its measured gap, and were 0.45 eV off for electrons and 0.53 for holes (root mean square), with the largest misses on wide gaps. Their differences between two substrates under one metal beat predicting none, though for electrons only narrowly without the gaps of over 5 eV, but those between two metals on one substrate didn't: they were 0.44 eV off against 0.38, though 70% of those measured at 0.2 eV or more had the right sign. The works were compared with those of 62 pairs, mostly from liquid drops on ceramics or glass and then raised by 28% (the median by which the solid metals' calculated surface energies exceed their liquids' measured surface tensions), and were 0.76 J/m² too high on average, most of all on nitrides, SiC and diamond, and their differences were worse than predicting none (1.04 against 0.54 J/m²). The dipole is unchecked. Where two metals' barriers were calculated to differ by 0.65 eV or more, the measured difference was typically a third of that, so a ranking of metals is the calculation's, and may not hold in real contacts. The 25 electron barriers that were calculated at 0.6 eV or less, with 1.5 eV or more for holes, were 0.5 eV too low on average. About a fifth of the library was added after this comparison: most of its magnets, ordered alloys and semimetals, every crystal of over 24 atoms, and those with Pr, Nd or a noble gas. Eleven electron barriers with those metals, seven of them Cr's, were then 0.77 eV off, or 0.43 without Cr on BN, which was 2.2 eV too low. Three more were stopped unfinished.", "properties": {"electron barrier": {"bar": "missed, with an error in a change of substrate of 0.63 eV, against a bar of 0.40 and 1.31 for predicting no change", "least_change_taken_as_resolved": "0.65 eV"}, "hole barrier": {"bar": "missed, with an error in a change of substrate of 0.80 eV, against a bar of 0.40 and 1.71 for predicting no change", "least_change_taken_as_resolved": "0.8 eV"}}, "failed": {"a barrier's change between two metals on one substrate": "an error of 0.44 eV, against a bar of 0.40 and 0.38 for predicting no change", "work of separation": "an error in a change of 1.04 J/m², against a bar of 0.45 and 0.54 for predicting no change"}}, "known_limit": "Against measurements of liquid metals on crystals with a gap, this method's works of separation did worse than predicting no change. They are those of ideal, clean faces, and can be many times the measured ones, above all on diamond, SiC and nitrides. Our DFT code often warns that a k-mesh, which is shifted off Γ, lacks the crystal's symmetry. For 107 bulk crystals with that warning, the HSE06 gaps were within 0.1 eV of VASP's. Its effect on the slabs is untested.", "warnings": ["GaSb's bare levels, and so the dipole, are those of its partly filled plane, and may be far from a real surface's.", "Nothing tests whether the two crystals would react, or whether this interface could be grown. Other faces, endings or oxygen contents can give very different values."], "caution": "Some of these results are doubtful; see the notes after them.", "substrate": {"formula": "GaSb", "space_group": "F-43m", "lattice_lengths_A": [6.11, 6.11, 6.11], "face": "(111)A", "cells_in_the_ending": 4, "outer_planes_before_relaxing": "Sb, Ga₄ at 2.6 Å", "hse06_gap_eV": 0.61, "spin_orbit_coupling_included": true, "bare_ionisation_energy_eV": 4.63, "bare_electron_affinity_eV": 4.02}, "film": {"formula": "SrSn", "space_group": "Cmcm", "lattice_lengths_A": [5.071, 12.067, 4.5], "face": "(010)", "cells_in_the_ending": 1, "outer_planes_before_relaxing": "Sr, Sn at 0.7 Å, Sn at 2.6 Å", "bare_work_function_eV": 1.97}, "fit": "6 cells of SrSn(010) on 8 of GaSb(111)A, with [001] along [10-1], in 129.3 Å² and 160 atoms; the film is strained by −1.6% and −4.0% in the plane and +1.5% along its normal", "values": {"electron_barrier_eV": 0.41, "hole_barrier_eV": 0.21, "work_of_separation_J_per_m2": 0.93, "shortest_distance_across_A": 2.77, "interface_dipole_eV": -2.45}, "standard_errors": {}, "definitions": {"electron_barrier_eV": "The substrate's conduction edge less the Fermi level.", "hole_barrier_eV": "The Fermi level less the substrate's valence edge.", "work_of_separation_J_per_m2": "The energy to part the interface into two relaxed slabs, with the film still strained.", "shortest_distance_across_A": "The shortest distance between an atom of the substrate and one of the film.", "interface_dipole_eV": "How far joining raises the film's levels against the substrate's, from where a common vacuum level puts them."}, "search": ["the learned potential PET-MAD, with D3's dispersion, relaxed 32 placings, and has a work of separation of 0.95 J/m² for this one", "GaSb(111)A is made neutral by a partly filled outer plane, and ends, before relaxing and in 4 cells of its face, in Sb, Ga₄ at 2.6 Å", "SrSn ends, before relaxing and in one cell of its face, in Sr, Sn at 0.7 Å, Sn at 2.6 Å"], "other_endings": [], "bonding": "shortest distance across 2.77 Å (Sn–Sb, the film's atom first); contacts within 1.17 times their covalent radii and 0.7 Å of both atoms' shortest: Sn–Sb 1.5 per nm² at 2.77–2.79 Å, Sr–Ga 7.7 per nm² at 3.24–3.71 Å, Sr–Sb 4.6 per nm² at 3.25–3.68 Å", "structure": {"cell_A": [[8.64, 0.0, 0.0], [0.0, 14.966, 0.0], [0.0, 0.0, 50.4]], "symbols": "Sb Sb Sb Ga Ga Ga Ga Sb Sb Sb Sb Ga Ga Ga Ga Sb Sb Sb Sb Ga Ga Ga Ga Sb Sb Sb Sb Ga Ga Ga Ga Sb Sb Sb Sb Ga Ga Ga Ga Sb Sb Sb Sb Ga Ga Ga Ga Sb Sb Sb Sb Ga Ga Ga Ga Sb Sb Sb Sb Ga Ga Ga Ga Sb Sb Sb Sb Ga Ga Ga Ga Sb Sb Sb Sb Ga Ga Ga Ga Sb Sb Sb Sb Ga Ga Ga Ga Sb Sb Sb Sb Ga Ga Ga Ga Sb Sb Sb Sb Ga Ga Ga Ga Sb Sb Sb Sb Ga Ga Ga Ga Sb Sr Sn Sn Sr Sr Sn Sn Sr Sr Sn Sn Sr Sr Sn Sn Sr Sr Sn Sn Sr Sr Sn Sn Sr Sr Sn Sn Sr Sr Sn Sn Sr Sr Sn Sn Sr Sr Sn Sn Sr Sr Sn Sn Sr Sr Sn Sn Sr", "substrate_atoms": 112, "positions_from_the_learned_potential_A": [[2.11, 6.27, 7.68], [4.33, 2.41, 7.67], [6.55, 6.27, 7.67], [0.01, 14.38, 8.9], [5.97, 4.03, 8.9], [4.33, 14.96, 8.87], [2.68, 4.03, 8.9], [0.01, 0.01, 11.49], [6.49, 3.73, 11.49], [4.33, 14.96, 11.52], [2.16, 3.74, 11.49], [2.18, 1.24, 12.38], [0.01, 4.99, 12.38], [6.48, 1.24, 12.38], [4.33, 4.99, 12.4], [2.16, 1.25, 15.04], [8.64, 4.99, 15.04], [6.48, 1.25, 15.04], [4.32, 4.99, 15.04], [4.32, 2.49, 15.92], [2.16, 6.24, 15.92], [0.0, 2.49, 15.92], [6.48, 6.24, 15.92], [4.32, 2.49, 18.57], [2.16, 6.24, 18.57], [0.0, 2.49, 18.57], [6.48, 6.24, 18.57], [6.48, 3.74, 19.45], [0.0, 0.0, 19.45], [2.16, 3.74, 19.45], [4.32, 0.0, 19.45], [6.48, 3.74, 22.1], [0.0, 0.0, 22.1], [2.16, 3.74, 22.1], [4.32, 0.0, 22.1], [0.0, 4.99, 22.98], [2.16, 1.25, 22.98], [4.32, 4.99, 22.98], [6.48, 1.25, 22.98], [0.0, 4.99, 25.62], [2.16, 1.25, 25.62], [4.32, 4.99, 25.62], [6.48, 1.25, 25.62], [2.16, 6.23, 26.64], [4.34, 2.51, 26.52], [6.47, 6.23, 26.58], [8.63, 2.5, 26.37], [2.13, 6.34, 29.38], [4.45, 2.49, 29.19], [6.43, 6.27, 29.26], [8.51, 2.61, 28.95], [0.15, 0.19, 30.0], [6.53, 3.79, 30.41], [8.5, 7.49, 30.5], [2.13, 3.69, 29.74], [1.56, 2.22, 31.93], [6.43, 13.75, 7.68], [0.01, 9.89, 7.67], [2.23, 13.75, 7.67], [4.33, 6.89, 8.9], [1.65, 11.51, 8.9], [0.01, 7.48, 8.87], [7.0, 11.51, 8.9], [4.33, 7.49, 11.49], [2.17, 11.22, 11.49], [0.01, 7.48, 11.52], [6.48, 11.22, 11.49], [6.5, 8.72, 12.38], [4.33, 12.48, 12.38], [2.16, 8.72, 12.38], [0.01, 12.47, 12.4], [6.48, 8.73, 15.04], [4.32, 12.47, 15.04], [2.16, 8.73, 15.04], [8.64, 12.47, 15.04], [0.0, 9.98, 15.92], [6.48, 13.72, 15.92], [4.32, 9.98, 15.92], [2.16, 13.72, 15.92], [0.0, 9.98, 18.57], [6.48, 13.72, 18.57], [4.32, 9.98, 18.57], [2.16, 13.72, 18.57], [2.16, 11.22, 19.45], [4.32, 7.48, 19.45], [6.48, 11.22, 19.45], [0.0, 7.48, 19.45], [2.16, 11.22, 22.1], [4.32, 7.48, 22.1], [6.48, 11.22, 22.1], [0.0, 7.48, 22.1], [4.32, 12.47, 22.98], [6.48, 8.73, 22.98], [0.0, 12.47, 22.98], [2.16, 8.73, 22.98], [4.32, 12.47, 25.62], [6.48, 8.73, 25.62], [0.0, 12.47, 25.62], [2.16, 8.73, 25.62], [6.48, 13.72, 26.27], [8.63, 9.98, 26.57], [2.16, 13.72, 26.56], [4.32, 9.97, 26.53], [6.73, 13.8, 28.82], [0.0, 9.97, 29.28], [2.21, 13.65, 29.23], [4.17, 10.01, 29.19], [4.38, 7.59, 30.44], [2.1, 11.26, 30.53], [4.5, 14.83, 29.74], [6.4, 11.33, 29.76], [5.98, 13.0, 31.86], [6.19, 2.58, 42.73], [8.35, 0.08, 42.18], [6.18, 5.07, 40.2], [8.34, 2.57, 39.46], [6.19, 5.14, 36.57], [8.25, 2.58, 36.09], [6.15, 2.58, 34.1], [8.26, 0.01, 33.3], [6.19, 12.55, 42.73], [8.35, 10.06, 42.18], [6.18, 0.08, 40.2], [8.34, 12.55, 39.46], [6.18, 0.03, 36.75], [8.43, 12.56, 36.13], [6.15, 12.23, 34.52], [8.46, 10.02, 32.78], [6.19, 7.56, 42.73], [8.35, 5.07, 42.18], [6.18, 10.06, 40.2], [8.34, 7.56, 39.46], [6.21, 9.92, 36.73], [8.38, 7.55, 35.81], [6.17, 7.55, 33.93], [8.36, 5.06, 32.81], [1.87, 2.58, 42.73], [4.03, 0.08, 42.18], [1.86, 5.07, 40.2], [4.02, 2.57, 39.46], [1.89, 5.21, 36.77], [4.14, 2.54, 36.19], [1.94, 2.95, 34.54], [3.92, 0.17, 33.23], [1.87, 12.55, 42.73], [4.03, 10.06, 42.18], [1.86, 0.08, 40.2], [4.02, 12.55, 39.46], [1.85, 0.13, 36.76], [3.91, 12.56, 36.15], [1.87, 12.55, 34.11], [4.06, 10.05, 32.81], [1.87, 7.56, 42.73], [4.03, 5.07, 42.18], [1.86, 10.06, 40.2], [4.02, 7.56, 39.46], [1.86, 9.98, 36.59], [4.05, 7.59, 35.91], [1.95, 7.47, 33.95], [4.15, 5.04, 32.4]], "relaxed_positions_A": [[2.11, 6.27, 7.68], [4.33, 2.41, 7.67], [6.55, 6.27, 7.67], [0.01, 14.38, 8.9], [5.97, 4.03, 8.9], [4.33, 14.96, 8.87], [2.68, 4.03, 8.9], [0.01, 0.01, 11.49], [6.49, 3.73, 11.49], [4.33, 14.96, 11.52], [2.16, 3.74, 11.49], [2.18, 1.24, 12.38], [0.01, 4.99, 12.38], [6.48, 1.24, 12.38], [4.33, 4.99, 12.4], [2.16, 1.25, 15.04], [8.64, 4.99, 15.04], [6.48, 1.25, 15.04], [4.32, 4.99, 15.04], [4.32, 2.49, 15.92], [2.16, 6.24, 15.92], [0.0, 2.49, 15.92], [6.48, 6.24, 15.92], [4.32, 2.49, 18.57], [2.16, 6.24, 18.57], [0.0, 2.49, 18.57], [6.48, 6.24, 18.57], [6.48, 3.74, 19.45], [0.0, 0.0, 19.45], [2.16, 3.74, 19.45], [4.32, 0.0, 19.45], [6.48, 3.74, 22.1], [0.0, 0.0, 22.1], [2.16, 3.74, 22.1], [4.32, 0.0, 22.1], [0.0, 4.99, 22.98], [2.16, 1.25, 22.98], [4.32, 4.99, 22.98], [6.48, 1.25, 22.98], [0.0, 4.99, 25.62], [2.16, 1.25, 25.62], [4.32, 4.99, 25.62], [6.48, 1.25, 25.62], [2.16, 6.23, 26.64], [4.34, 2.5, 26.52], [6.47, 6.25, 26.56], [8.63, 2.49, 26.38], [2.14, 6.34, 29.41], [4.46, 2.54, 29.17], [6.47, 6.27, 29.25], [8.47, 2.7, 28.96], [0.21, 0.23, 29.76], [6.48, 3.83, 30.49], [8.53, 7.52, 30.5], [2.13, 3.68, 29.8], [1.68, 2.01, 31.9], [6.43, 13.75, 7.68], [0.01, 9.89, 7.67], [2.23, 13.75, 7.67], [4.33, 6.89, 8.9], [1.65, 11.51, 8.9], [0.01, 7.48, 8.87], [7.0, 11.51, 8.9], [4.33, 7.49, 11.49], [2.17, 11.22, 11.49], [0.01, 7.48, 11.52], [6.48, 11.22, 11.49], [6.5, 8.72, 12.38], [4.33, 12.48, 12.38], [2.16, 8.72, 12.38], [0.01, 12.47, 12.4], [6.48, 8.73, 15.04], [4.32, 12.47, 15.04], [2.16, 8.73, 15.04], [8.64, 12.47, 15.04], [0.0, 9.98, 15.92], [6.48, 13.72, 15.92], [4.32, 9.98, 15.92], [2.16, 13.72, 15.92], [0.0, 9.98, 18.57], [6.48, 13.72, 18.57], [4.32, 9.98, 18.57], [2.16, 13.72, 18.57], [2.16, 11.22, 19.45], [4.32, 7.48, 19.45], [6.48, 11.22, 19.45], [0.0, 7.48, 19.45], [2.16, 11.22, 22.1], [4.32, 7.48, 22.1], [6.48, 11.22, 22.1], [0.0, 7.48, 22.1], [4.32, 12.47, 22.98], [6.48, 8.73, 22.98], [0.0, 12.47, 22.98], [2.16, 8.73, 22.98], [4.32, 12.47, 25.62], [6.48, 8.73, 25.62], [0.0, 12.47, 25.62], [2.16, 8.73, 25.62], [6.48, 13.73, 26.27], [8.63, 9.97, 26.56], [2.16, 13.72, 26.53], [4.32, 9.96, 26.53], [6.72, 13.79, 28.84], [0.05, 9.97, 29.27], [2.25, 13.62, 29.21], [4.17, 10.02, 29.22], [4.41, 7.58, 30.35], [2.09, 11.27, 30.56], [4.51, 14.9, 29.75], [6.43, 11.31, 29.79], [6.07, 13.07, 31.86], [6.16, 2.57, 42.81], [8.32, 0.08, 42.25], [6.16, 5.07, 40.28], [8.32, 2.57, 39.54], [6.16, 5.13, 36.54], [8.25, 2.56, 36.14], [6.11, 2.58, 34.18], [8.26, 0.05, 33.45], [6.16, 12.55, 42.81], [8.32, 10.05, 42.25], [6.16, 0.08, 40.28], [8.32, 12.55, 39.54], [6.17, 0.03, 36.84], [8.39, 12.57, 36.22], [6.14, 12.25, 34.54], [8.42, 10.11, 32.86], [6.16, 7.56, 42.81], [8.32, 5.07, 42.25], [6.16, 10.05, 40.28], [8.32, 7.56, 39.54], [6.19, 9.92, 36.73], [8.34, 7.56, 35.77], [6.16, 7.51, 33.81], [8.35, 4.98, 32.9], [1.84, 2.57, 42.81], [4.0, 0.08, 42.25], [1.84, 5.07, 40.28], [4.0, 2.57, 39.54], [1.86, 5.21, 36.72], [4.08, 2.5, 36.26], [1.91, 2.93, 34.5], [3.96, 0.08, 33.4], [1.84, 12.55, 42.81], [4.0, 10.05, 42.25], [1.84, 0.08, 40.28], [4.0, 12.55, 39.54], [1.83, 0.13, 36.84], [3.9, 12.57, 36.21], [1.83, 12.54, 34.21], [4.02, 10.12, 32.9], [1.84, 7.56, 42.81], [4.0, 5.07, 42.25], [1.84, 10.05, 40.28], [4.0, 7.56, 39.54], [1.84, 9.98, 36.59], [4.03, 7.59, 35.83], [1.9, 7.55, 33.85], [4.1, 5.01, 32.64]], "largest_force_eV_per_A": 0.038}, "notes_on_the_results": {"warnings": ["The slab of GaSb carries a field, by which its levels are put 0.14 eV lower at the interface than in its middle. The values are less sure for that.", "The interface has rearranged, moving an atom of Sb in GaSb by 2.1 Å. The work includes that, and another search could end elsewhere."]}, "run_times": ["structure search with the learned potential PET-MAD and D3 (160 atoms): 408 s on 16 vCPUs (AMD EPYC).", "r²SCAN+rVV10 potentials and edges of a bulk crystal in our DFT code (2 atoms): 4 s on 16 vCPUs (AMD EPYC).", "HSE06 band edges of a bulk crystal in our DFT code (2 atoms): 8 s on 16 vCPUs (AMD EPYC).", "r²SCAN+rVV10 relaxation of a slab in our DFT code, 2 runs (112 to 160 atoms): 383 to 759 s each on 16 vCPUs (AMD EPYC).", "r²SCAN+rVV10 single point of a slab in our DFT code, 2 runs (112 to 160 atoms): 190 to 294 s each on 16 vCPUs (AMD EPYC, Intel Xeon).", "r²SCAN+rVV10 relaxation of a slab in our DFT code (48 atoms): 150 s on 16 vCPUs (Intel Xeon).", "r²SCAN+rVV10 single point of a slab in our DFT code (48 atoms): 107 s on 16 vCPUs (Intel Xeon)."]}